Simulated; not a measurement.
{"formula": "Sr4Ga2O7", "space_group": "P2_1/c", "property": "orbital make-up of the electronic states", "method": {"name": "r²SCAN, with Löwdin's projections of the states", "program": "our DFT code", "known_error": "In our tests on 61 crystals, our DFT code and VASP agreed within 0.05 eV on a centre and 1 point on a share nine times in ten, but another choice of orbitals often changes a share by 10 to 60% of itself, and typically moves a centre by 0.1 eV, or by 0.3 for an early metal's d and 0.7 for a metal's p."}, "notes": ["Our DFT code projects the states on free atoms' orbitals, made orthogonal by Löwdin's method, and our own script averages over energy, so counts and shares are approximate.", "A shell's centre is the mean energy of the middle 80% of its filled states, over all its element's atoms, and its marks are the means around their 10% and 90% points. Its count includes its share of the bonds, so a formally empty shell has one too.", "What a shell has below the lowest energy that is counted, as in the 2s bands of N, O and F, is left out, so its count can be short.", "Energies are from the valence-band top, and states are counted down to −12 eV, or −17 for Ga 4s. A shell may have gaps between its marks, so its centre is a mean and needn't be a level. Weight in a distant band can pull a mark far out, and the centre too.", "The shares of the highest filled and the lowest empty state are means over any states that are degenerate with them. Those within 0.3 eV can differ, since a flatter band nearby can outweigh that state.", "The empty d shell of Sr is projected on for the shares, and not for the counts.", "The d shell of Sr is wide enough to take in part of the neighbours' states, so its weight in the filled states can be too high.", "The remaining notes are on the crystal's structure and ground state.", "The gap in r²SCAN is typically 20 to 30% too narrow, by our tests."], "caution": "Some of these results are doubtful; see the notes after them.", "structure": {"cell": {"a": 16.947, "b": 10.21, "c": 7.01, "beta": 97.86}, "sites": [["Sr", "4e", 0.0888, 0.2074, 0.994], ["Sr", "4e", 0.0922, 0.5671, 0.1493], ["Sr", "4e", 0.242, 0.7139, 0.4609], ["Sr", "4e", 0.2523, 0.0475, 0.2935], ["Sr", "4e", 0.407, 0.2333, 0.0445], ["Sr", "4e", 0.4161, 0.6057, 0.148], ["Ga", "4e", 0.0685, 0.57, 0.7072], ["Ga", "4e", 0.268, 0.0629, 0.7991], ["Ga", "4e", 0.4115, 0.5759, 0.6855], ["O", "2a", 0, 0, 0], ["O", "4e", 0.0098, 0.1391, 0.6588], ["O", "4e", 0.1104, 0.0817, 0.3291], ["O", "4e", 0.1415, 0.6987, 0.6935], ["O", "4e", 0.1851, 0.0335, 0.937], ["O", "4e", 0.2523, 0.5616, 0.1076], ["O", "4e", 0.2925, 0.2269, 0.731], ["O", "4e", 0.336, 0.6797, 0.7769], ["O", "4e", 0.3622, 0.5057, 0.4502], ["O", "4e", 0.4254, 0.062, 0.3567], ["O", "4e", 0.4962, 0.681, 0.6708]], "relaxed_in": "r²SCAN", "starting_structure": "a guess, made by putting other elements into another crystal's structure, and relaxing or resizing it with learned potentials"}, "values": {"filled_shells": {"Ga 4s": {"electrons_per_atom": 0.5, "centre_eV": -4.81, "lower_mark_eV": -7.7, "upper_mark_eV": -3.7}, "Ga 4p": {"electrons_per_atom": 0.8, "centre_eV": -2.51, "lower_mark_eV": -3.4, "upper_mark_eV": -1.5}, "O 2p": {"electrons_per_atom": 5.2, "centre_eV": -1.3, "lower_mark_eV": -3.3, "upper_mark_eV": -0.3}}, "shares_within_0.3_eV_of_the_valence_band_top_percent": {"O 2p": 94, "Sr 4d": 3, "the rest": 3}, "shares_within_0.3_eV_of_the_conduction_band_bottom_percent": {"O 2p": 10, "Ga 4s": 7, "Sr 4d": 6, "Ga 4p": 2, "the rest": 75}, "shares_of_the_highest_filled_state_percent": {"O 2p": 96, "Sr 4d": 1, "the rest": 3}, "shares_of_the_lowest_empty_state_percent": {"O 2p": 7, "Ga 4s": 7, "Sr 4d": 5, "Ga 4p": 1, "the rest": 80}}, "ground_state": {"method": "r²SCAN", "program": "our DFT code", "energy_above_hull_meV_per_atom": 0, "magnetic_order": "none"}, "notes_on_the_results": {"notes": ["The rest of the states lies in shells that aren't named, such as most elements' outer s, or in no orbital, as between the atoms. At the conduction-band bottom it is so large that the named shells are a poor description. Most metals' empty p shells aren't projected on, so their neighbours' counts and shares take in part of that weight."]}, "run_times": {"this_property": ["Our DFT code, r²SCAN single point with density of states, 2 runs (78 atoms, 36 k-points, 192-point k-mesh for the density of states): 10 to 11 min each on 16 vCPUs (AMD EPYC).", "Of these, the runs added for the analysis of the shells (methods run: r²SCAN) used 2.7 vCPU-hours.", "Of these, the runs added for the analysis of the band edges (methods run: r²SCAN) used 2.9 vCPU-hours.", "A calculation may also rest on runs that weren't added for it."]}}